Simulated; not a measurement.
{"formula": "Ru5AuGa6", "space_group": "Immm", "property": "plasma frequency and Fermi velocity", "method": {"name": "r²SCAN", "program": "The DFT code and BoltzTraP2 26.3.1", "known_error": "In our tests on 28 metals, its plasma frequencies missed the measured ones by 13% in the median and were mostly too high, most of all in the magnets Fe and FeSn, at 1.7 and 2.6 times the measured."}, "notes": ["BoltzTraP2 interpolated the bands from 560 irreducible k-points. The sums over the Fermi surface are at 300 K, without spin–orbit coupling. The plasma frequency is Drude's, unscreened. All electrons are taken to have one mean free path λ, which isn't calculated. Correlations that make electrons heavier are left out."], "values": {"plasma_frequency_eV": 4.33, "rms_fermi_velocity_1e5_m_per_s": 5.93, "resistivity_times_mean_free_path_1e-16_ohm_m2": 16.4, "lowest_plasma_frequency_eV": 3.25, "highest_plasma_frequency_eV": 5.02, "resistivity_times_mean_free_path_along_best_axis_1e-16_ohm_m2": 13.1, "resistivity_times_mean_free_path_along_worst_axis_1e-16_ohm_m2": 27.5}, "structure": {"cell": {"a": 4.265, "b": 6.088, "c": 12.781}, "sites": [["Ru", "2a", 0, 0, 0], ["Ru", "4i", 0, 0, 0.3457], ["Ru", "4j", 0.5, 0, 0.1699], ["Au", "2d", 0.5, 0, 0.5], ["Ga", "4h", 0, 0.2726, 0.5], ["Ga", "8l", 0, 0.238, 0.1742]], "relaxed_in": "r²SCAN", "starting_structure": "a guess, made by putting other elements into another crystal's structure, and relaxing or resizing it with learned potentials"}, "ground_state": {"method": "r²SCAN", "program": "dft", "energy_above_hull_meV_per_atom": 0, "magnetic_order": "none"}, "notes_on_the_results": {"notes": ["The plasma frequency is 5.02 eV along a, 4.54 along b and 3.25 along c, with a root mean square of 4.33. On their own k-mesh, these sums have 0.28 states per eV and atom at the Fermi level.", "The resistivity times λ is 13.1 × 10⁻¹⁶ Ω m² along a, 14.3 along b and 27.5 along c, with a harmonic mean of 16.4."]}, "run_times": {"this_property": ["r²SCAN single point with band energies, 5 runs (12 atoms, 243 k-points): from 12 s (bands at 93 k-points) to 20 s (bands at 320 k-points) on 16 vCPUs (AMD EPYC), summing to 75 s.", "BoltzTraP2, band interpolation and Boltzmann transport, 3 runs (12 atoms, 8 bands): from 4 s (210 irreducible k-points) to 6 s (560 irreducible k-points) on 4 vCPUs (AMD EPYC), summing to 15 s.", "Together these used 21 vCPU-minutes."]}}